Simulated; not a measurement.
{"property": "how strain changes a point defect's energies", "host": "zinc-blende InP", "formula": "InP", "defect": "Cu on a site of In", "symbol": "Cu_In", "method": "Plane-wave PAW DFT, in a supercell of 256 sites with one k-point away from Γ, Gaussian smearing of 0.01 eV and no symmetry, at 0 K and without vibrations, dispersion or spin–orbit coupling. Each charge starts from its own lowest site, structure and spin, which a search of many sites, rebonded shapes and random moves had found in r²SCAN and HSE06, without strain. HSE06 relaxed the atoms to 0.005 eV/Å without strain, and to 0.01 at each strain of the series. DD-r²SCAN and r²SCAN each moved the atoms again, without strain. Each method has its own lattice and elastic constants, and its cutoff's middle is 390 eV in HSE06, 450 eV in DD-r²SCAN and 450 eV in r²SCAN. DD-r²SCAN is a dielectric-dependent global hybrid on r²SCAN, whose 10.3% of exact exchange is the inverse of r²SCAN's optical permittivity. Each relaxed cell was searched for lower electronic states, with an open shell's net spin held. A strained one starts from the unstrained structure and magnetic order, so another form may come lower under strain. Dipoles come from the stress less the perfect supercell's, averaged over the defect's own symmetry. Charged formation energies have Kumagai and Oba's correction, with r²SCAN's static permittivity and its slope in the strain. Their dipoles take the band edge's own slope, in place of the program's estimated offset.", "known_error": "Against measurements, and as a share of their mean size, HSE06 missed the volumes of 12 dopants in Si, Ge, GaAs and diamond by 20% on average, the pressure shifts of 16 levels in Si, Ge, GaAs and InP by 19%, and the traceless dipoles of 6 defects in Si and diamond by 26%, with every clear sign right. Most of those levels' shifts are largely the band's own. No other host was checked, and so no oxide or nitride.", "definitions": "Strain and stress are positive in tension. The conventional cell's a lies along x and its b in the plane of x and y, and tensors are listed as xx, yy, zz, yz, xz and xy. The elastic dipole is minus the formation energy's slope in the strain, with the atoms' chemical potentials fixed. The relaxation volume is that energy's slope in the pressure, where 1 Å³ is 6.24 meV/GPa. It's the crystal's change of volume at a fixed number of sites. An atom's listed neighbours are only its nearest, and may leave out bonds that are over about a tenth longer. A charged defect's values depend on where its electrons go, and have the Fermi level tied to the valence band's top unless they name the conduction band. Where a strain splits either edge, dipoles and slopes take its mean, while the series takes the highest valence state and the lowest conduction one. Under biaxial strain the crystal is a film on the named plane with a free face, and under uniaxial stress a bar along the named direction with free sides, both by linear elasticity. Planes or directions that are alike in HSE06 are listed apart where another method tells them apart. They may be alike only by chance. Otherwise that method's state has less symmetry, or a slight distortion was averaged away in HSE06, and then which of them is singled out is arbitrary. Slopes are for the printed orientation under each equivalent plane or direction. The series takes at each sign the one that lowers the energy most, as if the defect could turn. Each charge is oriented and turned by itself, so the difference of two charges' printed slopes needn't be a level's.", "notes": ["In r²SCAN the dipole of the charge 0 has other axes than in HSE06, so that state has turned or taken another distortion.", "At a biaxial strain of -1% in HSE06, the charge 0 may have changed its form, as its energy is 26 meV lower than the stresses account for."], "host_crystal": {"space_group": "F-43m", "a_b_c_Å": {"HSE06": [5.902, 5.902, 5.902]}, "volume_per_atom_Å3": {"HSE06": 25.7}, "bulk_modulus_GPa": {"HSE06": 69}, "elastic_constants_in_HSE06_GPa": {"C11": 100, "C12": 54, "C44": 47}, "band_gap_eV": {"HSE06": 1.36}, "gap_under_pressure_meV_per_GPa": {"HSE06": 88.5}, "dipole_to_add_per_unit_charge_for_the_conduction_band_in_HSE06_eV": [6.1, 6.1, 6.1, 0.0, 0.0, 0.0]}, "states": [{"charge": 0, "net_spin_μB": 2, "structure_in_HSE06": {"point_group_within_0.04_Å": "3m", "in_words": "One Cu has 4 P at 2.32 to 2.37 Å, and lies on a site of In, which in the perfect crystal has 4 neighbours at a mean 2.56 Å. The largest moments, in μB, are 0.38 on Cu, 0.24 on P, 0.23 on P and 0.23 on P.", "nearest_atoms_Å": ["Cu 0.00 0.00 0.00", "P 1.35 1.33 -1.33", "P -1.41 -1.41 -1.27", "P 1.28 -1.41 1.41", "P -1.41 1.27 1.41"]}, "Bader_charges_and_volumes_in_HSE06": "Cu +0.36 e and 15.6 Å³; the perfect host's In +0.99 e and 21.4 Å³; the perfect host's P -0.99 e and 30.0 Å³", "elastic_dipole_eV": {"HSE06": [-7.1, -7.1, -7.1]}, "relaxation_volume_Å3": {"HSE06": -16.4}}, {"charge": -1, "net_spin_μB": 1, "structure_in_HSE06": {"point_group_within_0.04_Å": "-42m", "in_words": "One Cu has 4 P at 2.36 Å, and lies on a site of In, which in the perfect crystal has 4 neighbours at a mean 2.56 Å. The largest moments, in μB, are 0.34 on Cu.", "nearest_atoms_Å": ["Cu 0.00 0.00 0.00", "P -1.39 1.30 1.39", "P -1.39 -1.30 -1.39", "P 1.39 -1.30 1.39", "P 1.39 1.30 -1.39"]}, "Bader_charges_and_volumes_in_HSE06": "Cu +0.40 e and 15.4 Å³", "elastic_dipole_eV": {"HSE06": [-5.8, -9.9, -5.8, 0.0, 0.0, 0.0]}, "relaxation_volume_Å3": {"HSE06": -16.5}, "relaxation_volume_with_the_Fermi_level_at_the_conduction_band_Å3": {"HSE06": -30.7}}, {"charge": -2, "net_spin_μB": 0, "structure_in_HSE06": {"point_group_within_0.04_Å": "-43m", "in_words": "One Cu has 4 P at 2.34 Å, and lies on a site of In, which in the perfect crystal has 4 neighbours at a mean 2.56 Å.", "nearest_atoms_Å": ["Cu 0.00 0.00 0.00", "P 1.35 1.35 -1.35", "P 1.35 -1.35 1.35", "P -1.35 1.35 1.35", "P -1.35 -1.35 -1.35"]}, "Bader_charges_and_volumes_in_HSE06": "Cu +0.28 e and 15.6 Å³", "elastic_dipole_eV": {"HSE06": [-6.8, -6.8, -6.8, 0.0, 0.0, 0.0]}, "relaxation_volume_Å3": {"HSE06": -15.8}, "relaxation_volume_with_the_Fermi_level_at_the_conduction_band_Å3": {"HSE06": -44.2}}], "levels": [{"transition": "(0/-1)", "above_the_valence_band_eV": {"HSE06": 0.2}, "growth_of_its_distance_from_the_valence_band_meV_per_GPa": {"HSE06": -1}, "growth_of_its_distance_from_the_conduction_band_meV_per_GPa": {"HSE06": 90}}, {"transition": "(-1/-2)", "above_the_valence_band_eV": {"HSE06": 0.67}, "growth_of_its_distance_from_the_valence_band_meV_per_GPa": {"HSE06": 5}, "growth_of_its_distance_from_the_conduction_band_meV_per_GPa": {"HSE06": 84}}], "agreement_of_the_methods": "Each of the defect's volumes and slopes has 3 methods. Of the 23 that aren't close to zero, they agree on every sign, and their range is a median 12% of the largest size. They agree on the order of the charges' volumes.", "series_in_HSE06": {"hydrostatic_pressure": {"volume_change_%": [-1.5, 0.0, 1.5], "pressure_GPa": [1.08, 0.0, -1.0], "band_gap_eV": [1.456, 1.364, 1.272], "charge_0": {"change_in_formation_energy_meV": [-110, 0, 102], "mean_distance_from_Cu_to_its_4_nearest_P_Å": [2.338, 2.356, 2.374]}, "charge_-1": {"change_in_formation_energy_meV": [-111, 0, 104], "mean_distance_from_Cu_to_its_4_nearest_P_Å": [2.341, 2.359, 2.376]}, "charge_-2": {"change_in_formation_energy_meV": [-107, 0, 98], "mean_distance_from_Cu_to_its_4_nearest_P_Å": [2.326, 2.343, 2.36]}, "(0/-1)_above_the_valence_band_eV": [0.2, 0.202, 0.203], "(-1/-2)_above_the_valence_band_eV": [0.671, 0.667, 0.662]}, "biaxial_strain_on_(0 0 1)_unless_another_is_named": {"strain_%": [-2.0, -1.0, 0.0, 1.0, 2.0], "stress_GPa": [-2.05, -0.99, 0.0, 0.94, 1.82], "volume_change_per_unit_strain": 0.93, "band_gap_eV": [1.398, 1.384, 1.364, 1.24, 1.119], "what_spin–orbit_coupling_would_add_to_that_rise_meV": [-3, -2, 0, -21, -28], "charge_0": {"change_in_formation_energy_meV": [-276, -129, 0, 32, 59], "mean_distance_from_Cu_to_its_4_nearest_P_Å": [2.333, 2.343, 2.356, 2.369, 2.38]}, "charge_-1": {"plane": ["(0 0 1)", "(0 0 1)", null, "(0 1 0)", "(0 1 0)"], "change_in_formation_energy_meV": [-280, -135, 0, -57, -110], "mean_distance_from_Cu_to_its_4_nearest_P_Å": [2.337, 2.347, 2.359, 2.369, 2.379]}, "charge_-2": {"change_in_formation_energy_meV": [-286, -138, 0, -70, -136], "mean_distance_from_Cu_to_its_4_nearest_P_Å": [2.324, 2.333, 2.343, 2.354, 2.365]}, "(0/-1)_above_the_valence_band_eV": [0.198, 0.196, 0.202, 0.113, 0.033], "(-1/-2)_above_the_valence_band_eV": [0.66, 0.664, 0.667, 0.654, 0.64]}, "uniaxial_stress_along_[1 1 0]_unless_another_is_named": {"strain_%": [-1.0, 0.0, 1.0], "stress_GPa": [-0.97, 0.0, 0.94], "volume_change_per_unit_strain": 0.46, "band_gap_eV": [1.339, 1.364, 1.302], "what_spin–orbit_coupling_would_add_to_that_rise_meV": [-18, 0, -8], "charge_0": {"direction": ["[1 -1 0]", null, "[1 1 0]"], "change_in_formation_energy_meV": [-61, 0, -11], "mean_distance_from_Cu_to_its_4_nearest_P_Å": [2.35, 2.356, 2.363]}, "charge_-1": {"direction": ["[1 1 0]", null, "[1 0 -1]"], "change_in_formation_energy_meV": [-123, 0, -28], "mean_distance_from_Cu_to_its_4_nearest_P_Å": [2.352, 2.359, 2.363]}, "charge_-2": {"change_in_formation_energy_meV": [-135, 0, -34], "mean_distance_from_Cu_to_its_4_nearest_P_Å": [2.338, 2.343, 2.348]}, "(0/-1)_above_the_valence_band_eV": [0.14, 0.202, 0.185], "(-1/-2)_above_the_valence_band_eV": [0.654, 0.667, 0.661]}}, "run_times": ["HSE06 relaxation and search for lower states of the perfect supercell, in the DFT code (256 atoms): 72 s on one H200.", "HSE06 relaxation and search for lower states, in the DFT code, 4 runs (256 atoms): 82 to 219 s each on one H200.", "HSE06 relaxations and searches for lower states under strain of the perfect supercell, in the DFT code, 5 runs (256 atoms): 112 to 225 s each on one H200.", "HSE06 relaxations and searches for lower states under strain, in the DFT code, 3 runs (256 atoms): 595 to 819 s each on one H200.", "HSE06 relaxations and searches for lower states under strain of the perfect supercell, in the DFT code (256 atoms): 220 s on one H100.", "DD-r²SCAN relaxation and search for lower states of the perfect supercell, in the DFT code (256 atoms): 83 s on one H200.", "DD-r²SCAN relaxation and search for lower states, in the DFT code, 3 runs (256 atoms): 107 to 169 s each on one H200.", "r²SCAN relaxation and search for lower states of the perfect supercell, in the DFT code (256 atoms): 167 s on 32 vCPUs (AMD EPYC).", "r²SCAN relaxation and search for lower states, in the DFT code, 3 runs (256 atoms): 448 to 1,088 s each on 32 vCPUs (AMD EPYC)."]}